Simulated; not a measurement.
{"formula": "Ba3BiPd2O9", "space_group": "C2/c", "property": "Bader charges", "method": {"name": "r²SCAN, with Bader's analysis of the density", "program": "our DFT code", "known_error": "In our tests on over 100 crystals, our DFT code's and VASP's mean charges of an element differed by 0.01 e in the median, and by about 0.3 e at most, in perchlorates, where our DFT code's match a calculation with all the electrons."}, "notes": ["Sites are numbered by element in the order of the structure's list, and are given only where an element's atoms differ by 0.05 e or more.", "A Bader charge is not an oxidation state: in a salt it's usually smaller, and in an alloy it also counts how the atoms share the space.", "Our own script averages the atoms' charges, and gives any maximum of the density on a bond between two like atoms of a non-metal or metalloid to those atoms.", "Electrons between the atoms, as in an electride, count as an atom's unless the density has a maximum there.", "The values leave out spin–orbit coupling."], "values": {"mean_charges_e": {"Ba": 1.62, "Bi": 2.37, "Pd": 1.41, "O": -1.11}, "charges_of_unlike_sites_e": {"O1": -1.01, "O2": -1.17, "O3": -1.17, "O4": -1.17, "O5": -0.99}, "mean_basin_volumes_Å3": {"Ba": 22.8, "Bi": 13.2, "Pd": 11.0, "O": 13.0}}, "structure": {"cell": {"a": 5.876, "b": 10.144, "c": 14.818, "beta": 91.65}, "sites": [["Ba", "4e", 0, 0.0045, 0.25], ["Ba", "8f", 0.0108, 0.3342, 0.5961], ["Bi", "4a", 0, 0, 0], ["Pd", "8f", 0.0139, 0.3342, 0.1597], ["O", "4e", 0, 0.4869, 0.25], ["O", "8f", 0.0386, 0.1636, 0.0906], ["O", "8f", 0.2075, 0.4093, 0.4344], ["O", "8f", 0.216, 0.0893, 0.9031], ["O", "8f", 0.2256, 0.2616, 0.2589]], "relaxed_in": "r²SCAN", "starting_structure": "a guess, made by putting other elements into another crystal's structure, and relaxing or resizing it with learned potentials"}, "ground_state": {"method": "r²SCAN", "program": "our DFT code", "energy_above_hull_meV_per_atom": 27, "magnetic_order": "none"}, "run_times": {"this_property": ["Our DFT code, r²SCAN single point with Bader charges (30 atoms, 243 k-points): 41 s on 16 vCPUs (AMD EPYC)."]}}